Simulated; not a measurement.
{"material": "I4/mmm XeF₂(101) on P-3m1 GeSb₄Te₇(0001)", "family": "junctions of semiconductors and insulators", "design": {"substrate": "GeSb4Te7", "film": "XeF2", "fit": 1}, "method": "Our DFT code. r²SCAN+rVV10 with PAW at 480 eV and a dipole correction, on two stoichiometric slabs that meet at one interface, in vacuum. A metal's slab is about 12 Å thick, and another's about 18 to 22 Å, or less in the densest crystals. The learned potential PET-MAD, with D3, thins the strained film, relaxes each slab's far face, and searches the placings of a few stored endings. It moves a magnetic metal, and some other magnets, only as a whole, and those thin as a usual metal does. For up to three pairs of endings, DFT then relaxes up to 6 Å on each side of the interface, with the rest of the film rigid, and the same atoms of each slab alone. The values are those of the pair with the highest work of separation less the cost of its two cuts, which is the potential's less what the bare slabs gain in DFT. Band edges are the unstrained bulk crystals' in HSE06, plus spin–orbit shifts from r²SCAN in VASP where an element is as heavy as Cu (in a magnet, only with Se, Br, Te or I). They are lined up by the atoms' potentials in each slab's middle, and followed to the interface along any field there. Where a metal's carriers enter r²SCAN's own bands, they are read just behind the relaxed atoms. The crystals were relaxed once beforehand in VASP's r²SCAN+rVV10, and PET-MAD ranked their faces.", "check_against_measurements": {"summary": "The valence offsets were compared with published measurements on 103 pairs, whatever face was measured, and the conduction offsets on 40, many of them derived from measured gaps. They were 0.91 and 0.93 eV off (root mean square). Half of the valence offsets were within 0.38 eV, but 19 missed by over 1 eV, and the worst by 3.9 eV. Sorted afterwards, those with a face that is said to be made neutral by a partly filled plane, or with a warning of a field, did no better than predicting no change, and those with a gap of over 6 eV were about 1.2 eV off. The work and the dipole are unchecked. About a fifth of the library was added after this comparison: most of its magnets, ordered alloys and semimetals, every crystal of over 24 atoms, and those with Pr, Nd or a noble gas.", "properties": {"valence offset": {"bar": "missed, with a mean error in a change of 0.92 eV, against a bar of 0.35 and 1.76 for predicting no change", "least_change_taken_as_resolved": "0.95 eV"}, "conduction offset": {"bar": "missed, with a mean error in a change of 0.70 eV, against a bar of 0.35 and 1.42 for predicting no change", "least_change_taken_as_resolved": "0.95 eV"}}}, "known_limit": "Our DFT code often warns that a k-mesh, which is shifted off Γ, lacks the crystal's symmetry. For 107 bulk crystals with that warning, the HSE06 gaps were within 0.1 eV of VASP's. Its effect on the slabs is untested.", "no_result": "The band edges of bulk GeSb₄Te₇ couldn't be calculated, so no DFT was run on the interface. The electrons did not reach self-consistency.", "run_times": ["r²SCAN+rVV10 potentials and edges of a bulk crystal in our DFT code, 2 runs (3 to 12 atoms): 5 to 17 s each on 16 vCPUs (AMD EPYC).", "HSE06 band edges of a bulk crystal in our DFT code, 2 runs (3 to 12 atoms): 7 to 36 s each on 16 vCPUs (AMD EPYC).", "structure search with the learned potential PET-MAD and D3 (222 atoms): 610 s on 16 vCPUs (AMD EPYC)."]}